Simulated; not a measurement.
{"formula": "FrPbSb", "space_group": "C2/m", "property": "orbital make-up of the electronic states", "method": {"name": "r²SCAN+rVV10, with Löwdin's projections of the states", "program": "our DFT code", "known_error": "In our tests on 61 crystals, our DFT code and VASP agreed within 0.05 eV on a centre and 1 point on a share nine times in ten, but another choice of orbitals often changes a share by 10 to 60% of itself, and typically moves a centre by 0.1 eV, or by 0.3 for an early metal's d and 0.7 for a metal's p."}, "notes": ["Our DFT code projects the states on free atoms' orbitals, made orthogonal by Löwdin's method, and our own script averages over energy, so counts and shares are approximate.", "A shell's centre is the mean energy of the middle 80% of its filled states, over all its element's atoms, and its marks are the means around their 10% and 90% points. Its count includes its share of the bonds, so a formally empty shell has one too.", "Energies are from the Fermi level, and states are counted down to −17 eV. A shell may have gaps between its marks, so its centre is a mean and needn't be a level. Weight in a distant band can pull a mark far out, and the centre too.", "Densities of states are of both spins, and are converged to about 5%, except beside narrow peaks and in dips. Those at the Fermi level are averaged over about 0.1 eV, so beside a steep edge they take in its tail.", "The empty d shell of Fr isn't projected on, though those of Ca, Sr and Ba are. So the other atoms' figures take in part of that weight, and can read up to about a fifth higher than they would beside one of those three.", "The rest of the states lies in shells that aren't named, such as most elements' outer s, or in no orbital, as between the atoms. Most metals' empty p shells aren't projected on, so their neighbours' counts and shares take in part of that weight.", "These states are calculated without spin–orbit coupling, which would split Pb 6p and Sb 5p.", "The remaining notes are on the crystal's structure and ground state.", "Nearly all the compounds of Fr from which the hull is built are copies of like elements' compounds, so a missing competing phase is likelier than usual."], "structure": {"cell": {"a": 14.419, "b": 4.591, "c": 9.062, "beta": 120.89}, "sites": [["Fr", "4i", 0.0575, 0, 0.3256], ["Pb", "4i", 0.3343, 0, 0.9385], ["Sb", "4i", 0.3133, 0, 0.2606]], "relaxed_in": "r²SCAN+rVV10", "starting_structure": "a guess, made by putting other elements into another crystal's structure, with its cell estimated from like compounds, by learned potentials and a fit to DFT's volumes"}, "values": {"filled_shells": {"Pb 6s": {"electrons_per_atom": 1.8, "centre_eV": -8.52, "lower_mark_eV": -10.9, "upper_mark_eV": -4.4}, "Pb 6p": {"electrons_per_atom": 2.3, "centre_eV": null, "lower_mark_eV": null, "upper_mark_eV": -1.1}, "Sb 5s": {"electrons_per_atom": 1.7, "centre_eV": -8.74, "lower_mark_eV": -10.9, "upper_mark_eV": -6.0}, "Sb 5p": {"electrons_per_atom": 3.8, "centre_eV": -1.95, "lower_mark_eV": -5.4, "upper_mark_eV": -0.6}}, "states_at_the_fermi_level_per_eV_per_atom": 0.12, "mean_states_per_eV_per_atom_in_ranges_from_the_fermi_level": {"−1.5 to 0 eV": 0.42, "−0.3 to 0 eV": 0.19, "0 to 0.3 eV": 0.072, "0 to 1.5 eV": 0.35}, "shares_at_the_fermi_level_percent": {"Sb 5p": 57, "Pb 6p": 23, "Pb 6s": 10, "Sb 5s": 1, "the rest": 9}, "states_at_the_fermi_level_per_eV_per_atom_of_its_element": {"Pb 6s": 0.034, "Pb 6p": 0.084, "Sb 5s": 0.005, "Sb 5p": 0.21}}, "ground_state": {"method": "r²SCAN+rVV10", "program": "our DFT code", "energy_above_hull_meV_per_atom": 0, "magnetic_order": "none"}, "notes_on_the_results": {"notes": ["Part of Pb 6p lies far down, among the s bands, which pull its lower mark down to −8.5 eV, and can pull its centre too, which comes out at −2.78 eV, so neither is given as a value.", "Within 1.5 eV of the Fermi level the density of states, per eV and atom and averaged over about 0.1 eV, is highest (0.84) at the upper end of that range. Within 1.5 eV of the Fermi level it is lowest (0.061) at +0.20 eV."]}, "run_times": {"this_property": ["Our DFT code, r²SCAN+rVV10 single point with density of states (6 atoms, 9×9×9 k-mesh, 16×16×16 k-mesh for the density of states): 2.7 min on 16 vCPUs (Intel Xeon)."]}}